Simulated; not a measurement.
{"subject": "Diffusion of the Al interstitial along the Σ3 (112)[1-10] symmetric tilt boundary of RuAl (CsCl type)", "series": ["Interstitials diffusing along the Σ3 (112)[1-10] symmetric tilt boundary of RuAl (CsCl type), in which the moving element changes", "Diffusion of the Al interstitial along grain boundaries of RuAl (CsCl type), in which the boundary changes"], "method": "Plane-wave PAW r²SCAN, at a cutoff of 450 eV, with no spin–orbit coupling, zero-point energy, tunnelling or entropy. The periodic cell has 176 sites and one defect, 9.9 Å from its images. Its size is fixed, as are the atoms at its second boundary, 13.5 Å away. The perfect crystal's cell has 128 sites, and meshes that are about as dense. The perfect crystal's lowest form was also relaxed in r²SCAN in a cell of 432 sites. That changes its lowest energy by -0.10 eV in r²SCAN, and the segregation energies count from there. PBEsol and RPBE take r²SCAN's change. The perfect crystal's barriers are still the smaller cell's. A learned potential proposed the defect's forms and the hops between them, some of several atoms at once, within about 4.5 Å of the boundary. An optimiser of ours then relaxed on r²SCAN's forces the forms that might be lowest, and the forms and saddles of the lowest routes, aiming at 0.03 eV/Å, on 4 k-points and with a Gaussian smearing of 0.25 eV. Those runs had no spin. Each relaxed hop was traced from end to end, in steps that move no atom by more than about 1 Å, so a short one may have no points but its ends and its top. No frequencies were calculated. Each energy is a single point on 24 k-points, with a search for lower electronic states, extrapolated from a smearing of 0.15 eV. There the program solves a few k-points and interpolates to the rest, and the search's trials take a coarser mesh. The other methods are such single points on r²SCAN's deciding structures, on 24 k-points, scaled to their own volume of RuAl: PBEsol (360 eV, lengths × 0.9975) and RPBE (360 eV, lengths × 1.0131). Lengths, charges and moments are r²SCAN's. A route is a chain of hops that carries the defect on without end, at least partly along the named direction, and its migration barrier is its highest point over that defect's lowest form. Forms with Al on the other element's site, beside an extra atom of that, were sought too, and a barrier counts from one if it's lowest. Hops to them weren't sought systematically, though any that turned up count, and that atom wasn't followed away. The clean boundary has the crystal's composition, and a strongly bound defect may mean that a real one doesn't. Each migration barrier counts from the lowest state in its own cell, so where the boundary binds the mover it can have a higher one than the crystal and still carry more.", "known_errors": "In random cases without a gap, a second search, twice as hard and on another potential, changed the easiest direction's value by 0.03 eV on average (2% of the mean value), and by over 0.1 eV in 4 of 32, and the other direction's by 0.02 eV on average (1% of the mean value), and by over 0.1 eV in 3 of 32. In tests, mostly of metals' grain boundaries, a new search in a cell of about twice the area changed the easiest direction's value by 0.15 eV on average (8% of the mean value), and by over 0.1 eV in 7 of 12, and the other direction's by 0.13 eV on average (6% of the mean value), and by over 0.1 eV in 3 of 11. One ordered boundary or interface at 0 K isn't a real one, which is more disordered and has many routes. ", "lab_check": "Too few measurements could be compared to pass or fail our migration barriers in conducting compounds. The mean error of r²SCAN was 1.56 eV for 3 loosely measured activation energies of guests in films of TiN (205% of their size, with all of ours too high). Such measurements disagree widely, and a film may have open gaps between its grains.", "clean_boundary": {"method": "r²SCAN", "crystal": "CsCl type", "sigma": 3, "disorientation_deg": 60.0, "energy_J_m2": 0.633, "excess_volume_A": 0.14, "work_of_separation_J_m2": 4.86, "roomiest_hole_radius_A": 1.87, "roomiest_hole_radius_in_the_bulk_A": 1.67, "repeat_in_coincidence_cells": 1, "found_by": "A search of 1,492 trials on interatomic potentials, ranked by the learned PET-MAD, varied the grains' slide, the boundary's number of atoms and its repeat, at the crystal's composition. r²SCAN relaxed the lowest candidates, and this is the lowest of those that ended soundly, or the simplest that ties with it."}, "doubts": ["Some of these results are doubtful; see the notes after them."], "in_the_perfect_crystal": [{"defect": "the Al interstitial", "searched": {"PET-MAD": {"starts": 105, "forms": 3, "paths": 252}, "r²SCAN": {"forms": 2, "paths": 1, "further_tops_looked_at": 9}}, "forms": [{"form": "A", "antisites": ["Al on Ru"], "atoms_between_sites": ["Ru", "Ru"], "Al_atom_farthest_off_a_site": {"neighbours_A": {"Ru": [2.23, 2.41], "Al": [2.54, 2.54, 2.54, 2.54]}, "next_atom_beyond_those_A": 2.9, "Voronoi_volume_A3": 13.3, "from_the_nearest_Al_site_A": 2.28, "Bader_charge_e": 1.49}, "host_atoms_well_off_their_sites": 3, "over_the_lowest_form_eV": {"r²SCAN": 0.0}}, {"form": "B", "atoms_between_sites": ["Al", "Al"], "Al_atom_farthest_off_a_site": {"neighbours_A": {"Al": [2.16, 2.49, 2.49], "Ru": [2.22, 2.22, 2.68, 2.68, 2.68, 2.68]}, "next_atom_beyond_those_A": 3.15, "Voronoi_volume_A3": 11.6, "from_the_nearest_Al_site_A": 1.13}, "host_atoms_well_off_their_sites": 2, "over_the_lowest_form_eV": {"r²SCAN": 0.44}}], "main_hops": [{"hop": 1, "between_forms": ["A", "B"], "atoms_that_move_A": [["Al", 1.31], ["Ru", 1.29], ["Ru", 0.9], ["Al", 0.81]], "Al_at_the_top": {"neighbours_A": {"Ru": [2.24, 2.28, 2.66, 2.66], "Al": [2.24, 2.48, 2.48, 2.77]}, "next_atom_beyond_those_A": 3.03, "Voronoi_volume_A3": 12.2, "moment_muB": 0.01}, "top_over_its_two_ends_eV": {"r²SCAN": [0.53, 0.1]}, "top_over_the_lowest_form_eV": {"r²SCAN": 0.53}}], "lowest_route_in_any_direction": {"hops_in_a_repeat": 2, "repeat_A": 4.21, "highest_hop": 1, "migration_barrier_eV": {"r²SCAN": 0.53, "PBEsol": 0.33, "RPBE": 0.38}}}], "at_the_boundary": [{"defect": "the Al interstitial", "searched": {"PET-MAD": {"starts": 204, "forms": 18, "paths": 624}, "r²SCAN": {"forms": 9, "paths": 5, "further_tops_looked_at": 13}}, "forms": [{"form": "A", "antisites": ["Al on Ru"], "atoms_between_sites": ["Ru"], "Al_atom_farthest_off_a_site": {"height_A": 1.65, "neighbours_A": {"Ru": [2.26, 2.49, 2.84, 2.84, 2.94, 2.95], "Al": [2.5, 2.59, 2.6, 2.6]}, "next_atom_beyond_those_A": 3.13, "Voronoi_volume_A3": 13.8, "from_the_nearest_Al_site_A": 2.35, "Bader_charge_e": 1.63}, "host_atoms_well_off_their_sites": 2, "over_the_lowest_form_eV": {"r²SCAN": 0.0}}, {"form": "B", "atoms_between_sites": ["Al", "Al"], "Al_atom_farthest_off_a_site": {"height_A": 0.0, "neighbours_A": {"Al": [2.2, 2.45, 2.45], "Ru": [2.27, 2.27, 2.56, 2.67, 2.67, 2.79]}, "next_atom_beyond_those_A": 3.12, "Voronoi_volume_A3": 11.8, "from_the_nearest_Al_site_A": 1.11, "moment_muB": 0.0}, "host_atoms_well_off_their_sites": 2, "over_the_lowest_form_eV": {"r²SCAN": 0.05}}, {"form": "C", "atoms_between_sites": ["Al"], "Al_atom_farthest_off_a_site": {"height_A": 0.0, "neighbours_A": {"Al": [2.24, 2.24, 2.44, 2.5], "Ru": [2.3, 2.3, 2.59, 2.68]}, "next_atom_beyond_those_A": 3.18, "Voronoi_volume_A3": 11.5, "from_the_nearest_Al_site_A": 1.65}, "host_atoms_well_off_their_sites": 1, "over_the_lowest_form_eV": {"r²SCAN": 0.46}}, {"form": "D", "atoms_between_sites": ["Al"], "Al_atom_farthest_off_a_site": {"height_A": 0.01, "neighbours_A": {"Ru": [2.16, 2.16, 2.35, 2.36], "Al": [2.4, 2.4, 2.75, 2.77]}, "next_atom_beyond_those_A": 3.39, "Voronoi_volume_A3": 11.5, "from_the_nearest_Al_site_A": 2.16, "Bader_charge_e": 1.38}, "host_atoms_well_off_their_sites": 1, "over_the_lowest_form_eV": {"r²SCAN": 0.54}}, {"form": "E", "atoms_between_sites": ["Al", "Ru"], "Al_atom_farthest_off_a_site": {"height_A": 0.8, "neighbours_A": {"Ru": [2.2, 2.28, 2.36, 2.74], "Al": [2.37, 2.57, 2.64]}, "next_atom_beyond_those_A": 2.82, "Voronoi_volume_A3": 12.6, "from_the_nearest_Al_site_A": 1.98}, "host_atoms_well_off_their_sites": 2, "over_the_lowest_form_eV": {"r²SCAN": 0.71}}, {"form": "F", "atoms_between_sites": ["Al", "Ru"], "Al_atom_farthest_off_a_site": {"height_A": 0.96, "neighbours_A": {"Ru": [2.19, 2.26, 2.45, 2.46], "Al": [2.3, 2.37]}, "next_atom_beyond_those_A": 2.74, "Voronoi_volume_A3": 12.0, "from_the_nearest_Al_site_A": 1.76, "Bader_charge_e": 1.49}, "host_atoms_well_off_their_sites": 2, "over_the_lowest_form_eV": {"r²SCAN": 0.82}}], "main_hops": [{"hop": 1, "between_forms": ["B", "B"], "atoms_that_move_A": [["Al", 2.02], ["Al", 1.1], ["Al", 1.1]], "Al_at_the_top": {"height_A": 0.0, "neighbours_A": {"Al": [2.24, 2.24, 2.4, 2.55], "Ru": [2.3, 2.3, 2.53, 2.78]}, "next_atom_beyond_those_A": 3.08, "Voronoi_volume_A3": 11.5}, "top_over_its_two_ends_eV": {"r²SCAN": [0.41, 0.41]}, "top_over_the_lowest_form_eV": {"r²SCAN": 0.46}}, {"hop": 2, "between_forms": ["E", "D"], "atoms_that_move_A": [["Ru", 1.08], ["Al", 0.95]], "Ru_at_the_top": {"height_A": 1.67, "neighbours_A": {"Al": [2.2, 2.37, 2.44, 2.44, 2.47], "Ru": [2.29]}, "next_atom_beyond_those_A": 2.98, "Voronoi_volume_A3": 12.8, "Bader_charge_e": -2.09}, "top_over_its_two_ends_eV": {"r²SCAN": [0.05, 0.21]}, "top_over_the_lowest_form_eV": {"r²SCAN": 0.76}}, {"hop": 3, "between_forms": ["E", "F"], "atoms_that_move_A": [["Al", 0.91]], "Al_at_the_top": {"height_A": 1.01, "neighbours_A": {"Ru": [2.19, 2.25, 2.48, 2.57], "Al": [2.37, 2.39, 2.59]}, "next_atom_beyond_those_A": 3.09, "Voronoi_volume_A3": 12.4, "Bader_charge_e": 1.54, "moment_muB": 0.0}, "top_over_its_two_ends_eV": {"r²SCAN": [0.11, 0.01]}, "top_over_the_lowest_form_eV": {"r²SCAN": 0.82}}, {"hop": 4, "between_forms": ["D", "C"], "atoms_that_move_A": [["Al", 2.62]], "Al_at_the_top": {"height_A": 0.01, "neighbours_A": {"Ru": [2.2, 2.45, 2.45, 2.66], "Al": [2.27, 2.27, 2.74]}, "next_atom_beyond_those_A": 3.11, "Voronoi_volume_A3": 12.8, "moment_muB": 0.0}, "top_over_its_two_ends_eV": {"r²SCAN": [0.37, 0.46]}, "top_over_the_lowest_form_eV": {"r²SCAN": 0.92}}, {"hop": 5, "between_forms": ["C", "F"], "atoms_that_move_A": [["Al", 1.74], ["Al", 1.52], ["Ru", 0.87]], "Al_at_the_top": {"height_A": 0.47, "neighbours_A": {"Al": [2.21, 2.39, 2.62], "Ru": [2.28, 2.34, 2.42, 2.48]}, "next_atom_beyond_those_A": 3.01, "Voronoi_volume_A3": 12.2, "moment_muB": 0.0}, "top_over_its_two_ends_eV": {"r²SCAN": [0.48, 0.12]}, "top_over_the_lowest_form_eV": {"r²SCAN": 0.94}}], "lowest_route_along_[1-10]": {"hops_in_a_repeat": 1, "repeat_A": {"[1-10]": 4.22, "[11-1]": 0.0}, "highest_hop": 1, "migration_barrier_eV": {"r²SCAN": 0.46, "PBEsol": 0.43, "RPBE": 0.41}}, "lowest_route_along_[11-1]": {"hops_in_a_repeat": 4, "repeat_A": {"[1-10]": 4.22, "[11-1]": 5.17}, "highest_hop": 5, "migration_barrier_eV": {"r²SCAN": 0.94, "PBEsol": 0.87, "RPBE": 0.8}}}], "result": {"in the perfect crystal": {"migration_barrier_eV": {"r²SCAN": 0.53, "PBEsol": 0.33, "RPBE": 0.38}}, "along [1-10]": {"migration_barrier_eV": {"r²SCAN": 0.46, "PBEsol": 0.43, "RPBE": 0.41}}, "along [11-1]": {"migration_barrier_eV": {"r²SCAN": 0.94, "PBEsol": 0.87, "RPBE": 0.8}}, "segregation_energy_eV_negative_if_bound": {"r²SCAN": -0.89, "PBEsol": -1.21, "RPBE": -1.01}, "easiest_top_over_the_lowest_state_in_the_perfect_crystal_eV": {"r²SCAN": -0.43, "PBEsol": -0.78, "RPBE": -0.6}, "easiest_direction_less_the_perfect_crystal_eV": {"r²SCAN": -0.08, "PBEsol": 0.1, "RPBE": 0.03}, "agreement": "The methods disagree on the sign. In r²SCAN the migration barrier is lower along the boundary. In PBEsol the migration barrier is higher along the boundary. In RPBE the difference is within 0.05 eV of zero. They span 0.18 eV, or 180% of the largest.", "with_the_segregation_energy_counted": {"about": "That difference plus the segregation energy is the change in the activation energy of the flux that this defect carries, while it's dilute and in equilibrium with the perfect crystal. A strongly bound one soon fills its sites, and then gains less. Another defect may carry more.", "easiest_direction_less_the_perfect_crystal_eV": {"r²SCAN": -0.96, "PBEsol": -1.11, "RPBE": -0.98}, "agreement": "The methods agree on the sign. In r²SCAN, PBEsol and RPBE that flux has a lower activation energy along the boundary. They span 0.15 eV, or 14% of the largest."}, "log10_rates": {"about": "The common logarithm of (kT/h) exp(−E/kT), per second, with that migration barrier as E. The prefactor is assumed, and entropies and correlation are left out, so it may be off by a few powers of ten. It's for a defect that is already there.", "at_100_C": {"easiest direction": {"r²SCAN": 6.7, "PBEsol": 7.1, "RPBE": 7.4, "spread": 0.7}, "perfect crystal": {"r²SCAN": 5.7, "PBEsol": 8.4, "RPBE": 7.8, "spread": 2.7}}, "at_400_C": {"easiest direction": {"r²SCAN": 9.7, "PBEsol": 9.9, "RPBE": 10.1, "spread": 0.4}, "perfect crystal": {"r²SCAN": 9.2, "PBEsol": 10.7, "RPBE": 10.3, "spread": 1.5}}}}, "structures": {"of": "the Al interstitial, at the boundary, relaxed in r²SCAN", "cell_A": [[8.4373, 5.1668, 0.0], [-8.4373, 5.1668, 0.0], [0.0, 0.0, 27.0687]], "boundary_at_z_A": 13.53, "symbols": "Ru Ru Ru Ru Ru Ru Ru Ru Ru Ru Ru Ru Al Al Al Al Al Al Al Al Al Al Al Al Ru Ru Ru Ru Ru Ru Ru Ru Ru Ru Ru Ru Ru Ru Ru Ru Ru Ru Ru Ru Ru Ru Ru Ru Ru Ru Ru Ru Ru Ru Ru Ru Ru Ru Ru Ru Ru Ru Ru Ru Ru Ru Ru Ru Ru Ru Ru Ru Ru Ru Ru Ru Ru Ru Ru Ru Ru Ru Ru Ru Ru Ru Ru Ru Ru Ru Ru Ru Ru Ru Ru Ru Ru Ru Ru Ru Al Al Al Al Al Al Al Al Al Al Al Al Al Al Al Al Al Al Al Al Al Al Al Al Al Al Al Al Al Al Al Al Al Al Al Al Al Al Al Al Al Al Al Al Al Al Al Al Al Al Al Al Al Al Al Al Al Al Al Al Al Al Al Al Al Al Al Al Al Al Al Al Al Al Al Al Al", "lowest_form_A": [[-3.16, 8.68, 0.0], [-1.06, 10.3, 1.26], [-1.06, 10.3, 25.81], [1.06, 3.52, 0.0], [3.16, 5.14, 1.26], [3.16, 5.14, 25.81], [1.06, 8.68, 0.0], [3.16, 10.3, 1.26], [3.16, 10.3, 25.81], [5.27, 8.68, 0.0], [7.38, 10.3, 1.26], [7.38, 10.3, 25.81], [-3.16, 6.12, 0.0], [-1.06, 7.74, 1.36], [-1.06, 7.74, 25.71], [1.06, 0.95, 0.0], [3.16, 2.57, 1.36], [3.16, 2.57, 25.71], [1.06, 6.12, 0.0], [3.16, 7.74, 1.36], [3.16, 7.74, 25.71], [5.27, 6.12, 0.0], [7.38, 7.74, 1.36], [7.38, 7.74, 25.71], [-3.17, 6.85, 2.45], [-1.06, 8.63, 3.72], [-3.17, 10.34, 4.9], [-1.06, 6.92, 6.13], [-3.17, 8.63, 7.34], [-1.05, 5.19, 8.56], [-3.09, 6.97, 9.74], [-0.96, 8.74, 11.13], [-3.09, 5.28, 12.23], [-1.02, 6.9, 13.53], [-3.06, 5.19, 14.85], [-1.02, 8.65, 16.0], [-3.11, 6.91, 17.31], [-1.04, 5.16, 18.5], [-3.16, 8.6, 19.73], [-1.06, 6.9, 20.94], [-3.17, 10.32, 22.16], [-1.06, 8.62, 23.35], [-3.17, 6.84, 24.62], [1.05, 1.68, 2.44], [3.16, 3.46, 3.72], [1.05, 5.16, 4.89], [3.16, 1.76, 6.14], [1.06, 3.44, 7.33], [3.18, 0.04, 8.57], [1.06, 1.68, 9.84], [3.18, 3.51, 11.04], [1.06, -1.25, 13.57], [3.1, 1.63, 13.5], [1.05, 0.32, 15.28], [3.16, 3.46, 16.02], [1.06, 1.67, 17.26], [3.16, 0.01, 18.5], [1.05, 3.39, 19.71], [3.16, 1.74, 20.92], [1.05, 5.14, 22.18], [3.16, 3.45, 23.35], [1.05, 1.67, 24.62], [1.05, 6.85, 2.44], [3.17, 8.63, 3.72], [1.05, 10.34, 4.91], [3.17, 6.92, 6.13], [1.05, 8.6, 7.27], [3.16, 5.2, 8.56], [1.06, 6.86, 9.66], [3.07, 8.74, 11.13], [1.06, 5.14, 12.24], [3.13, 6.9, 13.53], [1.06, 5.12, 14.82], [3.13, 8.65, 16.0], [1.05, 6.8, 17.42], [3.16, 5.16, 18.51], [1.05, 8.57, 19.79], [3.17, 6.9, 20.94], [1.05, 10.32, 22.16], [3.17, 8.62, 23.35], [1.05, 6.84, 24.63], [5.27, 6.85, 2.45], [7.38, 8.63, 3.72], [5.27, 10.34, 4.9], [7.38, 6.93, 6.15], [5.28, 8.63, 7.34], [7.37, 5.21, 8.57], [5.2, 6.97, 9.74], [7.37, 8.68, 11.04], [5.2, 5.28, 12.23], [7.45, 6.79, 13.5], [5.17, 5.19, 14.85], [7.38, 8.63, 16.02], [5.22, 6.91, 17.31], [7.38, 5.18, 18.5], [5.27, 8.6, 19.73], [7.38, 6.9, 20.92], [5.28, 10.32, 22.16], [7.38, 8.62, 23.34], [5.27, 6.84, 24.62], [-3.17, 9.44, 2.5], [-1.06, 6.05, 3.73], [-3.17, 7.75, 4.9], [-1.07, 9.52, 6.14], [-3.16, 6.04, 7.33], [-1.04, 7.82, 8.56], [-3.15, 9.52, 9.78], [-1.04, 6.08, 10.97], [-3.16, 7.82, 12.15], [-1.38, 9.43, 13.57], [-3.17, 7.74, 14.9], [-1.03, 6.04, 16.09], [-3.16, 9.47, 17.3], [-1.05, 7.77, 18.51], [-3.16, 6.02, 19.73], [-1.06, 9.49, 20.93], [-3.17, 7.73, 22.16], [-1.06, 6.04, 23.34], [-3.17, 9.43, 24.56], [1.05, 4.27, 2.5], [3.16, 0.89, 3.73], [1.05, 2.58, 4.89], [3.16, 4.34, 6.14], [1.06, 0.86, 7.34], [3.17, 2.62, 8.59], [1.06, 4.28, 9.74], [3.35, 1.0, 10.92], [1.06, 2.74, 12.14], [3.17, 4.25, 13.52], [1.06, 2.71, 14.81], [3.36, 0.89, 16.08], [1.06, 4.25, 17.3], [3.19, 2.59, 18.48], [1.06, 0.82, 19.74], [3.16, 4.31, 20.92], [1.06, 2.56, 22.17], [3.16, 0.87, 23.34], [1.05, 4.26, 24.57], [1.05, 9.44, 2.5], [3.16, 6.05, 3.73], [1.05, 7.74, 4.87], [3.18, 9.52, 6.14], [1.06, 6.01, 7.28], [3.15, 7.82, 8.56], [1.06, 9.4, 9.59], [3.15, 6.09, 10.97], [1.06, 7.46, 11.95], [3.5, 9.43, 13.57], [1.05, 7.45, 15.16], [3.14, 6.04, 16.1], [1.06, 9.33, 17.43], [3.16, 7.77, 18.51], [1.06, 5.97, 19.8], [3.17, 9.49, 20.93], [1.05, 7.72, 22.2], [3.16, 6.04, 23.34], [1.05, 9.43, 24.56], [5.27, 9.44, 2.5], [7.38, 6.05, 3.73], [5.28, 7.75, 4.9], [7.38, 9.51, 6.14], [5.27, 6.04, 7.33], [7.38, 7.79, 8.59], [5.26, 9.53, 9.78], [7.2, 6.16, 10.91], [5.27, 7.82, 12.15], [7.38, 9.42, 13.52], [5.29, 7.74, 14.9], [7.19, 6.06, 16.08], [5.27, 9.47, 17.3], [7.36, 7.76, 18.48], [5.27, 6.02, 19.73], [7.38, 9.48, 20.92], [5.28, 7.73, 22.17], [7.38, 6.04, 23.34], [5.27, 9.43, 24.56], [1.05, 0.26, 11.88]], "top_of_the_easiest_route_A": [[-3.16, 8.68, 0.0], [-1.06, 10.3, 1.26], [-1.06, 10.3, 25.81], [1.06, 3.52, 0.0], [3.16, 5.14, 1.26], [3.16, 5.14, 25.81], [1.06, 8.68, 0.0], [3.16, 10.3, 1.26], [3.16, 10.3, 25.81], [5.27, 8.68, 0.0], [7.38, 10.3, 1.26], [7.38, 10.3, 25.81], [-3.16, 6.12, 0.0], [-1.06, 7.74, 1.36], [-1.06, 7.74, 25.71], [1.06, 0.95, 0.0], [3.16, 2.57, 1.36], [3.16, 2.57, 25.71], [1.06, 6.12, 0.0], [3.16, 7.74, 1.36], [3.16, 7.74, 25.71], [5.27, 6.12, 0.0], [7.38, 7.74, 1.36], [7.38, 7.74, 25.71], [-3.16, 6.85, 2.45], [-1.06, 8.62, 3.72], [-3.17, 10.33, 4.91], [-1.06, 6.91, 6.15], [-3.15, 8.62, 7.34], [-1.05, 5.2, 8.57], [-3.18, 6.91, 9.77], [-1.06, 8.67, 11.05], [-3.18, 5.24, 12.24], [-1.06, 6.91, 13.53], [-3.19, 5.24, 14.83], [-1.06, 8.67, 16.02], [-3.17, 6.91, 17.29], [-1.05, 5.2, 18.5], [-3.16, 8.62, 19.73], [-1.05, 6.92, 20.92], [-3.17, 10.33, 22.16], [-1.06, 8.62, 23.35], [-3.16, 6.85, 24.62], [1.05, 1.68, 2.44], [3.16, 3.46, 3.73], [1.05, 5.16, 4.91], [3.17, 1.75, 6.14], [1.06, 3.43, 7.33], [3.16, 0.02, 8.56], [1.06, 1.65, 9.53], [3.12, 3.5, 11.09], [1.06, -0.04, 12.25], [3.06, 1.77, 13.53], [1.06, -0.04, 14.82], [3.13, 3.5, 15.98], [1.06, 1.65, 17.54], [3.16, 0.02, 18.51], [1.06, 3.43, 19.73], [3.17, 1.75, 20.93], [1.05, 5.16, 22.16], [3.16, 3.46, 23.34], [1.05, 1.68, 24.62], [1.05, 6.84, 2.44], [3.16, 8.62, 3.72], [1.05, 10.32, 4.87], [3.16, 6.91, 6.15], [1.05, 8.59, 7.33], [3.16, 5.2, 8.58], [1.06, 6.89, 9.75], [3.19, 8.67, 11.05], [1.03, 5.36, 12.15], [3.19, 6.92, 13.53], [1.03, 5.36, 14.91], [3.19, 8.67, 16.02], [1.06, 6.89, 17.32], [3.16, 5.2, 18.49], [1.05, 8.59, 19.74], [3.16, 6.92, 20.92], [1.05, 10.32, 22.2], [3.16, 8.62, 23.35], [1.05, 6.84, 24.62], [5.27, 6.85, 2.44], [7.38, 8.62, 3.72], [5.27, 10.33, 4.91], [7.37, 6.92, 6.13], [5.26, 8.62, 7.33], [7.39, 5.18, 8.55], [5.28, 6.91, 9.77], [7.39, 8.67, 11.04], [5.36, 5.26, 12.21], [7.53, 6.95, 13.53], [5.36, 5.26, 14.86], [7.39, 8.68, 16.02], [5.28, 6.91, 17.3], [7.39, 5.18, 18.52], [5.26, 8.62, 19.74], [7.37, 6.92, 20.94], [5.27, 10.34, 22.16], [7.38, 8.62, 23.34], [5.27, 6.85, 24.62], [-3.17, 9.44, 2.51], [-1.06, 6.05, 3.73], [-3.16, 7.74, 4.9], [-1.05, 9.5, 6.13], [-3.16, 6.03, 7.34], [-1.06, 7.78, 8.59], [-3.18, 9.48, 9.77], [-1.09, 6.1, 10.99], [-3.18, 7.79, 12.17], [-1.06, 9.47, 13.53], [-3.18, 7.8, 14.9], [-1.09, 6.1, 16.08], [-3.18, 9.48, 17.3], [-1.06, 7.78, 18.48], [-3.16, 6.03, 19.73], [-1.05, 9.5, 20.94], [-3.16, 7.74, 22.17], [-1.06, 6.05, 23.34], [-3.16, 9.44, 24.56], [1.05, 4.26, 2.5], [3.17, 0.88, 3.73], [1.05, 2.57, 4.89], [3.16, 4.33, 6.15], [1.05, 0.81, 7.21], [3.2, 2.64, 8.57], [1.05, 4.3, 9.75], [3.18, 0.89, 10.98], [1.0, 2.27, 11.7], [3.48, 4.43, 13.54], [1.0, 2.27, 15.36], [3.18, 0.89, 16.08], [1.06, 4.31, 17.31], [3.2, 2.64, 18.49], [1.05, 0.81, 19.86], [3.16, 4.34, 20.92], [1.05, 2.57, 22.17], [3.17, 0.88, 23.34], [1.06, 4.26, 24.56], [1.05, 9.43, 2.49], [3.16, 6.05, 3.73], [1.05, 7.73, 4.89], [3.16, 9.5, 6.14], [1.06, 6.01, 7.33], [3.17, 7.78, 8.59], [1.06, 9.42, 9.75], [3.2, 6.09, 11.01], [1.07, 7.81, 12.16], [3.19, 9.47, 13.53], [1.07, 7.81, 14.91], [3.2, 6.09, 16.06], [1.06, 9.43, 17.31], [3.17, 7.78, 18.48], [1.06, 6.01, 19.74], [3.16, 9.5, 20.93], [1.05, 7.73, 22.18], [3.16, 6.05, 23.34], [1.05, 9.43, 24.58], [5.27, 9.44, 2.51], [7.37, 6.05, 3.72], [5.27, 7.74, 4.9], [7.38, 9.5, 6.15], [5.27, 6.03, 7.34], [7.34, 7.8, 8.56], [5.28, 9.48, 9.76], [7.38, 6.05, 10.95], [5.31, 7.8, 12.17], [7.28, 9.55, 13.53], [5.31, 7.8, 14.9], [7.38, 6.06, 16.11], [5.28, 9.49, 17.31], [7.34, 7.8, 18.51], [5.27, 6.03, 19.73], [7.38, 9.5, 20.92], [5.27, 7.74, 22.17], [7.37, 6.05, 23.34], [5.27, 9.44, 24.56], [1.25, 3.54, 13.53]]}, "notes_on_the_results": {"doubts": ["For the Al interstitial, at the boundary: its lowest form has an atom on another element's site, and might come apart.", "For the Al interstitial, in the perfect crystal: its lowest form has an atom on another element's site, and might come apart.", "For the Al interstitial, in the perfect crystal: its route in any direction passes a form with an atom on another element's site, and such routes weren't sought systematically."]}, "run_times": ["search for forms and paths on the learned potential PET-MAD (177 atoms): 6,304 s on 16 vCPUs (AMD EPYC).", "r²SCAN relaxations of forms, paths and saddles in the DFT code, 26 runs (129 to 177 atoms): 92 to 2,234 s each on 8 vCPUs (AMD EPYC, Intel Xeon).", "search for forms and paths on the learned potential PET-MAD, 14 runs (129 to 177 atoms): 2 to 4,533 s each on 8 vCPUs (AMD EPYC).", "r²SCAN single point, with a search for lower electronic states, in the DFT code, 18 runs (128 to 177 atoms): 28 to 119 s each on one H200.", "r²SCAN single point, with a search for lower electronic states, in the DFT code, 4 runs (129 to 433 atoms): 35 to 218 s each on one H100.", "PBEsol stresses of the perfect crystal, for its lattice, in the DFT code (2 atoms): 5 s on 16 vCPUs (AMD EPYC).", "PBEsol single point, with a search for lower electronic states, in the DFT code, 2 runs (176 to 177 atoms): 19 to 28 s each on one H100.", "PBEsol single point, with a search for lower electronic states, in the DFT code, 7 runs (128 to 177 atoms): 17 to 33 s each on one H200.", "RPBE stresses of the perfect crystal, for its lattice, in the DFT code (2 atoms): 5 s on 16 vCPUs (AMD EPYC).", "RPBE single point, with a search for lower electronic states, in the DFT code (177 atoms): 22 s on one H100.", "RPBE single point, with a search for lower electronic states, in the DFT code, 8 runs (128 to 177 atoms): 17 to 25 s each on one H200.", "r²SCAN relaxation (129 atoms): 191 s on 8 vCPUs (Intel Xeon).", "r²SCAN relaxation (433 atoms): 22 s on one H100."]}